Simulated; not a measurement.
{"material": "C2/m Y₂Si₂O₇(110) on P6₃/mmc GaSe(0001)", "family": "junctions of semiconductors and insulators", "design": {"substrate": "GaSe P6_3/mmc", "film": "Y2Si2O7", "fit": 1}, "method": "One abrupt interface between two stoichiometric slabs in vacuum, at 0 K, with the film strained to the substrate. Indices are on the axes of each space group's standard setting. Each crystal was relaxed beforehand in r²SCAN+rVV10 in VASP. The learned potential PET-MAD ranked its faces and endings, and with D3 chose the arrangement, and but for magnetic metals and some other magnets set the film's thinning and inner displacements and each slab's far face, which DFT holds as they are. r²SCAN+rVV10 in our DFT code (PAW, 480 eV, dipole correction) relaxed up to 6 Å on each side of the interface, and the same atoms of each slab alone, for up to three pairs of endings. The values are those of the pair with the highest work of separation less the cost of its two cuts, which is the potential's less what the bare slabs gain in DFT. Band edges are those of the unstrained bulk crystals in HSE06, plus any spin–orbit shift from r²SCAN in VASP, lined up by the atoms' potentials in each slab's middle, and followed to the interface along any field there.", "check_against_measurements": {"summary": "The valence offsets were compared with published measurements on 103 pairs, whatever face was measured, and the conduction offsets on 40, many of them derived from measured gaps. They were 0.91 and 0.93 eV off (root mean square). Half of the valence offsets were within 0.38 eV, but 19 missed by over 1 eV, and the worst by 3.9 eV. Sorted afterwards, those with a face that is said to be made neutral by a partly filled plane, or with a warning of a field, did no better than predicting no change, and those with a gap of over 6 eV were about 1.2 eV off. The work and the dipole are unchecked. About a fifth of the library was added after this comparison: most of its magnets, ordered alloys and semimetals, every crystal of over 24 atoms, and those with Pr, Nd or a noble gas.", "properties": {"valence offset": {"bar": "missed, with a mean error in a change of 0.92 eV, against a bar of 0.35 and 1.76 for predicting no change", "least_change_taken_as_resolved": "0.95 eV"}, "conduction offset": {"bar": "missed, with a mean error in a change of 0.70 eV, against a bar of 0.35 and 1.42 for predicting no change", "least_change_taken_as_resolved": "0.95 eV"}}}, "warnings": ["Nothing tests how far the two crystals would react in time, or whether this interface could be grown. Other faces, endings or oxygen contents can give very different values."], "substrate": {"formula": "GaSe", "space_group": "P6_3/mmc", "lattice_lengths_A": [3.757, 3.757, 16.024], "face": "(0001)", "cells_in_the_ending": 1, "outer_planes_before_relaxing": "Se, Ga at 1.2 Å", "on_the_relaxed_bare_face": "each element's outermost atom lies at a depth of 0.0 Å for Se and 1.2 Å for Ga", "hse06_gap_eV": 1.79, "r2scan_rvv10_gap_without_spin_orbit_coupling_eV": 1.41, "spin_orbit_coupling_included": true, "bare_ionisation_energy_eV": 5.44, "bare_electron_affinity_eV": 3.64}, "film": {"formula": "Y2Si2O7", "space_group": "C2/m", "lattice_lengths_A": [6.876, 8.965, 4.718], "face": "(110)", "cells_in_the_ending": 1, "outer_planes_before_relaxing": "O₂, Y at 0.4 Å, Si at 0.9 Å, O at 1.6 Å", "on_the_relaxed_bare_face": "each element's outermost atom lies at a depth of 0.0 Å for O, 0.7 Å for Y and 1.0 Å for Si", "note": "The lattice lengths are the unstrained crystal's, and the bare levels the strained film's.", "hse06_gap_eV": 6.62, "r2scan_rvv10_gap_without_spin_orbit_coupling_eV": 5.37, "spin_orbit_coupling_included": true, "bare_ionisation_energy_eV": 7.67, "bare_electron_affinity_eV": 1.05}, "fit": "3 cells of Y₂Si₂O₇(110) on 6 of GaSe(0001), with [1-1-2] along [11-20], in 73.4 Å² and 204 atoms; the film is strained by −3.3% and −4.3% in the plane and +3.4% along its normal", "values": {"valence_offset_eV": -1.71, "conduction_offset_eV": 3.12, "work_of_separation_J_per_m2": 0.35, "shortest_distance_across_A": 2.93, "interface_dipole_eV": 0.52, "alignment": "straddling (type I), with the lower conduction edge in GaSe and the higher valence edge in GaSe"}, "standard_errors": {}, "definitions": {"valence_offset_eV": "The film's valence edge less the substrate's.", "conduction_offset_eV": "The film's conduction edge less the substrate's.", "work_of_separation_J_per_m2": "The energy to part the interface into two relaxed slabs, with the film still strained.", "shortest_distance_across_A": "The shortest distance between an atom of the substrate and one of the film.", "interface_dipole_eV": "How far joining raises the film's levels against the substrate's, from where a common vacuum level puts them."}, "search": ["the learned potential PET-MAD, with D3's dispersion, relaxed 32 placings, and has a work of separation of 0.39 J/m² for this one", "GaSe ends, before relaxing and in one cell of its face, in Se, Ga at 1.2 Å", "Y₂Si₂O₇ ends, before relaxing and in one cell of its face, in O₂, Y at 0.4 Å, Si at 0.9 Å, O at 1.6 Å"], "other_endings": [], "bonding": "shortest distance across 2.93 Å (O–Se, the film's atom first); contacts within 1.17 times their covalent radii and 0.7 Å of both atoms' shortest: Y–Se 4.1 per nm² at 3.22–3.59 Å", "structure": {"cell_A": [[-7.515, 0.0, 0.0], [1.879, -9.762, 0.0], [0.0, 0.0, 57.6]], "symbols": "Se Ga Ga Se Se Ga Ga Se Se Ga Ga Se Se Ga Ga Se Se Ga Ga Se Se Ga Ga Se Se Ga Ga Se Se Ga Ga Se Se Ga Ga Se Se Ga Ga Se Se Ga Ga Se Se Ga Ga Se Se Ga Ga Se Se Ga Ga Se Se Ga Ga Se Se Ga Ga Se Se Ga Ga Se Se Ga Ga Se O O Y Si O O O Si Y O O O O Y Si O O O Si Y O O O O Y Si O O O Si Y O O O O Y Si O O O Si Y O O O O Y Si O O O Si Y O O O O Y Si O O O Si Y O O O O Y Si O O O Si Y O O O O Y Si O O O Si Y O O O O Y Si O O O Si Y O O O O Y Si O O O Si Y O O O O Y Si O O O Si Y O O O O Y Si O O O Si Y O O", "substrate_atoms": 72, "positions_from_the_learned_potential_A": [[-3.76, -4.34, 6.55], [-1.88, -5.42, 7.71], [-1.88, -5.42, 10.15], [-3.76, -4.34, 11.31], [-1.88, -5.42, 14.57], [-3.76, -4.34, 15.73], [-3.76, -4.34, 18.16], [-1.88, -5.42, 19.32], [-3.76, -4.34, 22.58], [-1.88, -5.42, 23.73], [-1.83, -5.43, 26.16], [-3.76, -4.36, 27.3], [-5.64, -1.08, 6.55], [-3.76, -2.17, 7.71], [-3.76, -2.17, 10.15], [-5.64, -1.08, 11.31], [-3.76, -2.17, 14.57], [-5.64, -1.08, 15.73], [-5.64, -1.08, 18.16], [-3.76, -2.17, 19.32], [-5.64, -1.08, 22.58], [-3.76, -2.16, 23.76], [-3.75, -2.14, 26.24], [-5.67, -1.08, 27.4], [-0.0, -4.34, 6.55], [-5.64, -5.42, 7.71], [-5.64, -5.42, 10.15], [-0.0, -4.34, 11.31], [-5.64, -5.42, 14.57], [-0.0, -4.34, 15.73], [-0.0, -4.34, 18.16], [-5.64, -5.42, 19.32], [-0.0, -4.34, 22.58], [-5.63, -5.42, 23.71], [-5.66, -5.46, 26.12], [0.03, -4.37, 27.3], [-1.88, -1.08, 6.55], [-0.0, -2.17, 7.71], [0.0, -2.17, 10.15], [-1.88, -1.08, 11.31], [-0.0, -2.17, 14.57], [-1.88, -1.08, 15.73], [-1.88, -1.08, 18.16], [-0.0, -2.17, 19.32], [-1.88, -1.08, 22.58], [0.0, -2.17, 23.74], [-0.0, -2.19, 26.18], [-1.84, -1.09, 27.39], [-1.88, -7.59, 6.55], [-0.0, -8.67, 7.71], [0.0, -8.68, 10.15], [-1.88, -7.59, 11.31], [-0.0, -8.68, 14.57], [-1.88, -7.59, 15.73], [-1.88, -7.59, 18.16], [-0.0, -8.68, 19.32], [-1.88, -7.59, 22.58], [-0.0, -8.68, 23.74], [0.04, -8.71, 26.18], [-1.88, -7.6, 27.29], [-5.64, -7.59, 6.55], [-3.76, -8.67, 7.71], [-3.76, -8.68, 10.15], [-5.64, -7.59, 11.31], [-3.76, -8.68, 14.57], [-5.64, -7.59, 15.73], [-5.64, -7.59, 18.16], [-3.76, -8.68, 19.32], [-5.64, -7.59, 22.58], [-3.76, -8.68, 23.75], [-3.81, -8.69, 26.2], [-5.65, -7.57, 27.33], [-4.5, -1.65, 50.79], [-0.85, -0.96, 51.05], [-0.77, -2.94, 50.33], [-5.0, -2.98, 50.05], [-6.43, -2.83, 49.26], [-3.97, -3.32, 48.79], [-1.47, -2.7, 48.29], [-4.17, -9.48, 47.59], [0.51, -2.86, 47.11], [-0.2, -4.92, 46.74], [-6.07, -0.97, 46.57], [-5.58, -3.34, 45.35], [-0.87, -2.65, 45.36], [-4.63, -1.44, 44.88], [-5.64, -4.66, 44.43], [0.43, -4.83, 43.71], [-0.18, -1.31, 43.22], [-5.17, -1.04, 42.72], [-6.61, -1.2, 42.0], [-0.11, -4.43, 41.55], [-3.87, -3.21, 41.07], [-6.67, -2.52, 41.08], [-6.21, -4.87, 39.78], [-1.5, -4.18, 39.79], [-5.26, -2.96, 39.31], [-1.89, -2.93, 38.86], [-4.58, -9.6, 38.14], [-0.8, -2.83, 37.65], [-5.8, -2.56, 37.15], [0.28, -2.73, 36.43], [-3.87, -2.7, 35.98], [-0.11, -1.48, 35.5], [0.22, -4.05, 35.51], [-2.41, -3.14, 34.37], [-5.21, -2.55, 34.17], [-5.84, -4.57, 33.68], [-5.42, -1.17, 33.38], [-6.8, -1.3, 32.53], [-1.02, -3.95, 32.43], [-6.28, -4.49, 31.37], [-0.34, -4.27, 30.92], [0.1, -1.08, 30.49], [-0.35, -3.04, 29.9], [-4.01, -2.35, 30.29], [-1.37, -4.91, 50.79], [-5.24, -4.21, 51.05], [-5.15, -6.2, 50.33], [-1.86, -6.23, 50.05], [-3.3, -6.08, 49.26], [-0.84, -6.57, 48.79], [-5.85, -5.96, 48.29], [-2.92, -2.97, 47.59], [-3.87, -6.12, 47.11], [-4.58, -8.18, 46.74], [-2.94, -4.22, 46.57], [-2.45, -6.6, 45.35], [-5.26, -5.91, 45.36], [-1.5, -4.69, 44.88], [-2.51, -7.92, 44.43], [-3.96, -8.08, 43.71], [-4.56, -4.56, 43.22], [-2.04, -4.29, 42.72], [-3.48, -4.46, 42.0], [-4.49, -7.68, 41.55], [-0.74, -6.47, 41.07], [-3.54, -5.78, 41.08], [-3.08, -8.12, 39.78], [-5.88, -7.43, 39.79], [-2.13, -6.22, 39.31], [-6.27, -6.19, 38.86], [-3.33, -3.1, 38.14], [-5.19, -6.08, 37.65], [-2.66, -5.82, 37.15], [-4.11, -5.98, 36.43], [-0.74, -5.95, 35.98], [-4.5, -4.74, 35.5], [-4.17, -7.3, 35.51], [0.67, -6.41, 34.33], [-2.07, -5.74, 34.17], [-2.72, -7.83, 33.81], [-2.33, -4.39, 33.36], [-3.71, -4.6, 32.51], [-5.75, -7.05, 32.18], [-3.5, -8.23, 31.8], [-4.8, -7.67, 30.99], [-4.31, -4.42, 30.45], [-4.04, -6.56, 30.05], [-1.16, -5.51, 30.32], [-5.75, -8.16, 50.79], [-2.11, -7.46, 51.05], [-2.02, -9.45, 50.33], [1.27, -9.49, 50.05], [-0.17, -9.34, 49.26], [-7.1, -0.06, 48.79], [-2.72, -9.21, 48.29], [0.21, -6.22, 47.59], [-0.74, -9.37, 47.11], [-3.33, -1.67, 46.74], [0.2, -7.47, 46.57], [-1.2, -0.09, 45.35], [-2.12, -9.16, 45.36], [-5.88, -7.95, 44.88], [-1.26, -1.41, 44.43], [-2.7, -1.57, 43.71], [-1.43, -7.81, 43.22], [1.1, -7.55, 42.72], [-0.35, -7.71, 42.0], [-3.24, -1.17, 41.55], [-5.12, -9.72, 41.07], [-0.41, -9.03, 41.08], [-1.83, -1.61, 39.78], [-4.63, -0.92, 39.79], [1.0, -9.47, 39.31], [-3.14, -9.44, 38.86], [-0.2, -6.35, 38.14], [-2.06, -9.34, 37.65], [0.47, -9.07, 37.15], [-0.98, -9.24, 36.43], [-5.12, -9.2, 35.98], [-1.37, -7.99, 35.5], [-2.92, -0.79, 35.51], [-3.61, -9.73, 34.46], [1.08, -8.95, 34.02], [-1.45, -1.28, 33.69], [0.63, -7.61, 33.25], [-0.8, -7.78, 32.49], [-4.09, -0.85, 32.47], [-1.82, -1.16, 31.47], [-3.37, -1.04, 30.97], [-1.84, -7.53, 30.49], [-1.63, -9.57, 29.96], [-5.62, -8.74, 30.14]], "relaxed_positions_A": [[-3.76, -4.34, 6.55], [-1.88, -5.42, 7.71], [-1.88, -5.42, 10.15], [-3.76, -4.34, 11.31], [-1.88, -5.42, 14.57], [-3.76, -4.34, 15.73], [-3.76, -4.34, 18.16], [-1.88, -5.42, 19.32], [-3.76, -4.34, 22.58], [-1.88, -5.42, 23.73], [-1.84, -5.43, 26.16], [-3.77, -4.35, 27.29], [-5.64, -1.08, 6.55], [-3.76, -2.17, 7.71], [-3.76, -2.17, 10.15], [-5.64, -1.08, 11.31], [-3.76, -2.17, 14.57], [-5.64, -1.08, 15.73], [-5.64, -1.08, 18.16], [-3.76, -2.17, 19.32], [-5.64, -1.08, 22.58], [-3.76, -2.16, 23.76], [-3.76, -2.13, 26.23], [-5.67, -1.08, 27.38], [-0.0, -4.34, 6.55], [-5.64, -5.42, 7.71], [-5.64, -5.42, 10.15], [0.0, -4.34, 11.31], [-5.64, -5.42, 14.57], [0.0, -4.34, 15.73], [0.0, -4.34, 18.16], [-5.64, -5.42, 19.32], [0.0, -4.34, 22.58], [-5.63, -5.42, 23.71], [-5.66, -5.45, 26.11], [0.03, -4.37, 27.29], [-1.88, -1.08, 6.55], [-0.0, -2.17, 7.71], [0.0, -2.17, 10.15], [-1.88, -1.08, 11.31], [0.0, -2.17, 14.57], [-1.88, -1.08, 15.73], [-1.88, -1.08, 18.16], [0.0, -2.17, 19.32], [-1.88, -1.08, 22.58], [0.0, -2.17, 23.74], [-0.0, -2.18, 26.17], [-1.85, -1.09, 27.37], [-1.88, -7.59, 6.55], [-0.0, -8.67, 7.71], [0.0, -8.68, 10.15], [-1.88, -7.59, 11.31], [0.0, -8.68, 14.57], [-1.88, -7.59, 15.73], [-1.88, -7.59, 18.16], [0.0, -8.68, 19.32], [-1.88, -7.59, 22.58], [-0.0, -8.68, 23.74], [0.03, -8.7, 26.18], [-1.88, -7.6, 27.29], [-5.64, -7.59, 6.55], [-3.76, -8.67, 7.71], [-3.76, -8.68, 10.15], [-5.64, -7.59, 11.31], [-3.76, -8.68, 14.57], [-5.64, -7.59, 15.73], [-5.64, -7.59, 18.16], [-3.76, -8.68, 19.32], [-5.64, -7.59, 22.58], [-3.76, -8.68, 23.75], [-3.8, -8.68, 26.19], [-5.66, -7.56, 27.32], [-4.5, -1.64, 50.8], [-0.85, -0.94, 51.07], [-0.77, -2.93, 50.35], [-4.99, -2.97, 50.06], [-6.43, -2.82, 49.27], [-3.96, -3.31, 48.8], [-1.47, -2.69, 48.3], [-4.17, -9.47, 47.6], [0.51, -2.85, 47.12], [-0.2, -4.91, 46.75], [-6.06, -0.95, 46.58], [-5.58, -3.33, 45.36], [-0.87, -2.64, 45.37], [-4.63, -1.43, 44.89], [-5.64, -4.65, 44.44], [0.43, -4.82, 43.72], [-0.17, -1.3, 43.23], [-5.16, -1.03, 42.73], [-6.61, -1.19, 42.01], [-0.11, -4.41, 41.57], [-3.87, -3.2, 41.08], [-6.67, -2.51, 41.09], [-6.21, -4.85, 39.8], [-1.5, -4.17, 39.81], [-5.26, -2.95, 39.32], [-1.89, -2.92, 38.88], [-4.58, -9.59, 38.15], [-0.8, -2.82, 37.66], [-5.79, -2.55, 37.16], [0.28, -2.72, 36.45], [-3.87, -2.68, 36.0], [-0.11, -1.47, 35.52], [0.22, -4.04, 35.52], [-2.41, -3.12, 34.35], [-5.2, -2.53, 34.19], [-5.85, -4.55, 33.71], [-5.43, -1.16, 33.39], [-6.82, -1.32, 32.56], [-1.07, -3.97, 32.38], [-6.28, -4.46, 31.41], [-0.33, -4.29, 30.91], [0.1, -1.09, 30.52], [-0.35, -3.05, 29.89], [-4.0, -2.36, 30.28], [-1.36, -4.9, 50.8], [-5.23, -4.2, 51.07], [-5.15, -6.18, 50.35], [-1.86, -6.22, 50.06], [-3.3, -6.07, 49.27], [-0.83, -6.56, 48.8], [-5.85, -5.95, 48.3], [-2.92, -2.96, 47.6], [-3.87, -6.11, 47.12], [-4.58, -8.17, 46.75], [-2.93, -4.21, 46.58], [-2.45, -6.58, 45.36], [-5.25, -5.9, 45.37], [-1.5, -4.68, 44.89], [-2.51, -7.9, 44.44], [-3.95, -8.07, 43.72], [-4.56, -4.55, 43.23], [-2.03, -4.28, 42.73], [-3.48, -4.45, 42.01], [-4.49, -7.67, 41.57], [-0.73, -6.46, 41.08], [-3.54, -5.77, 41.09], [-3.08, -8.11, 39.8], [-5.88, -7.42, 39.81], [-2.12, -6.21, 39.32], [-6.27, -6.17, 38.88], [-3.33, -3.09, 38.15], [-5.19, -6.07, 37.66], [-2.66, -5.81, 37.16], [-4.1, -5.97, 36.45], [-0.73, -5.94, 36.0], [-4.49, -4.73, 35.52], [-4.16, -7.29, 35.52], [0.67, -6.39, 34.32], [-2.06, -5.73, 34.19], [-2.73, -7.81, 33.83], [-2.34, -4.39, 33.36], [-3.72, -4.62, 32.53], [-5.78, -7.07, 32.15], [-3.51, -8.23, 31.81], [-4.8, -7.68, 30.98], [-4.33, -4.42, 30.48], [-4.04, -6.56, 30.06], [-1.04, -5.57, 30.28], [-5.75, -8.15, 50.8], [-2.1, -7.45, 51.07], [-2.02, -9.44, 50.35], [1.27, -9.47, 50.06], [-0.16, -9.33, 49.27], [-7.09, -0.05, 48.8], [-2.72, -9.2, 48.3], [0.22, -6.21, 47.6], [-0.74, -9.36, 47.12], [-3.33, -1.66, 46.75], [0.2, -7.46, 46.58], [-1.2, -0.08, 45.36], [-2.12, -9.15, 45.37], [-5.88, -7.94, 44.89], [-1.26, -1.4, 44.44], [-2.7, -1.56, 43.72], [-1.43, -7.8, 43.23], [1.1, -7.54, 42.73], [-0.34, -7.7, 42.01], [-3.24, -1.16, 41.57], [-5.12, -9.71, 41.08], [-0.4, -9.02, 41.09], [-1.83, -1.6, 39.8], [-4.63, -0.91, 39.81], [1.01, -9.46, 39.32], [-3.14, -9.43, 38.88], [-0.2, -6.34, 38.15], [-2.05, -9.33, 37.66], [0.47, -9.06, 37.16], [-0.97, -9.22, 36.45], [-5.12, -9.19, 36.0], [-1.36, -7.98, 35.52], [-2.91, -0.78, 35.52], [-3.61, -9.72, 34.46], [1.09, -8.94, 34.03], [-1.45, -1.26, 33.71], [0.62, -7.6, 33.25], [-0.81, -7.8, 32.51], [-4.11, -0.86, 32.45], [-1.83, -1.16, 31.48], [-3.38, -1.04, 30.96], [-1.83, -7.54, 30.51], [-1.64, -9.57, 29.96], [-5.57, -8.76, 30.11]], "largest_force_eV_per_A": 0.064}, "notes_on_the_results": {"warnings": ["In the slab of Y₂Si₂O₇, the elements' potentials have shifted from the bulk's by amounts that differ by 0.33 eV, and their mean places its edges."]}, "run_times": ["structure search with the learned potential PET-MAD and D3 (204 atoms): 646 s on 16 vCPUs (AMD EPYC).", "r²SCAN+rVV10 potentials and edges of a bulk crystal in our DFT code, 2 runs (8 to 11 atoms): 6 to 7 s each on 16 vCPUs (AMD EPYC, Intel Xeon).", "HSE06 band edges of a bulk crystal in our DFT code, 2 runs (8 to 11 atoms): 7 to 8 s each on 16 vCPUs (AMD EPYC).", "r²SCAN+rVV10 relaxation of a slab in our DFT code, 3 runs (72 to 204 atoms): 60 to 312 s each on 16 vCPUs (AMD EPYC).", "r²SCAN+rVV10 single point of a slab in our DFT code, 3 runs (72 to 204 atoms): 27 to 380 s each on 16 vCPUs (AMD EPYC)."]}